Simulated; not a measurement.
{"formula": "Hf3ZrIr12", "space_group": "P4/mmm", "property": "Bader charges", "method": {"name": "r²SCAN, with Bader's analysis of the density", "program": "our DFT code", "known_error": "In our tests on over 100 crystals, our DFT code's and VASP's mean charges of an element differed by 0.01 e in the median, and by about 0.3 e at most, in perchlorates, where our DFT code's match a calculation with all the electrons."}, "notes": ["A Bader charge is not an oxidation state: in a salt it's usually smaller, and in an alloy it also counts how the atoms share the space.", "Our own script averages the atoms' charges, and gives any maximum of the density on a bond between two like atoms of a non-metal or metalloid to those atoms.", "Electrons between the atoms, as in an electride, count as an atom's unless the density has a maximum there.", "The values leave out spin–orbit coupling."], "structure": {"cell": {"a": 3.946, "c": 15.78}, "sites": [["Hf", "1a", 0, 0, 0], ["Hf", "2g", 0, 0, 0.2495], ["Zr", "1b", 0, 0, 0.5], ["Ir", "1c", 0.5, 0.5, 0], ["Ir", "1d", 0.5, 0.5, 0.5], ["Ir", "2h", 0.5, 0.5, 0.2497], ["Ir", "4i", 0, 0.5, 0.1248], ["Ir", "4i", 0, 0.5, 0.3742]], "relaxed_in": "r²SCAN", "starting_structure": "a guess, made by putting other elements into another crystal's structure, and relaxing or resizing it with learned potentials"}, "values": {"mean_charges_e": {"Hf": 1.9, "Zr": 1.85, "Ir": -0.63}, "mean_basin_volumes_Å3": {"Hf": 10.8, "Zr": 10.9, "Ir": 16.9}}, "ground_state": {"method": "r²SCAN", "program": "our DFT code", "energy_above_hull_meV_per_atom": 0, "magnetic_order": "none"}, "run_times": {"this_property": ["Our DFT code, r²SCAN single point with Bader charges (16 atoms, 864 k-points): 34 s on 16 vCPUs (Intel Xeon)."]}}